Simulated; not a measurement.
{"material": "I4/mmm SrO₂(001) on I4/mmm Ba₂PbO₄(001)", "family": "junctions of semiconductors and insulators", "design": {"substrate": "Ba2PbO4", "film": "SrO2", "fit": 1}, "method": "One abrupt interface between two stoichiometric slabs in vacuum, at 0 K, with the film strained to the substrate. Indices are on the axes of each space group's standard setting. Each crystal was relaxed beforehand in r²SCAN+rVV10 in VASP. The learned potential PET-MAD ranked its faces and endings, and with D3 chose the arrangement, and but for magnetic metals and some other magnets set the film's thinning and inner displacements and each slab's far face, which DFT holds as they are. r²SCAN+rVV10 in our DFT code (PAW, 480 eV, dipole correction) relaxed up to 6 Å on each side of the interface, and the same atoms of each slab alone, for up to three pairs of endings. The values are those of the pair with the highest work of separation less the cost of its two cuts, which is the potential's less what the bare slabs gain in DFT. Band edges are those of the unstrained bulk crystals in HSE06, plus any spin–orbit shift from r²SCAN in VASP, lined up by the atoms' potentials in each slab's middle, and followed to the interface along any field there.", "check_against_measurements": {"summary": "The valence offsets were compared with published measurements on 103 pairs, whatever face was measured, and the conduction offsets on 40, many of them derived from measured gaps. They were 0.91 and 0.93 eV off (root mean square). Half of the valence offsets were within 0.38 eV, but 19 missed by over 1 eV, and the worst by 3.9 eV. Sorted afterwards, those with a face that is said to be made neutral by a partly filled plane, or with a warning of a field, did no better than predicting no change, and those with a gap of over 6 eV were about 1.2 eV off. The work and the dipole are unchecked. About a fifth of the library was added after this comparison: most of its magnets, ordered alloys and semimetals, every crystal of over 24 atoms, and those with Pr, Nd or a noble gas.", "properties": {"valence offset": {"bar": "missed, with a mean error in a change of 0.92 eV, against a bar of 0.35 and 1.76 for predicting no change", "least_change_taken_as_resolved": "0.95 eV"}, "conduction offset": {"bar": "missed, with a mean error in a change of 0.70 eV, against a bar of 0.35 and 1.42 for predicting no change", "least_change_taken_as_resolved": "0.95 eV"}}}, "known_limit": "Our DFT code often warns that a k-mesh, which is shifted off Γ, lacks the crystal's symmetry. For 107 bulk crystals with that warning, the HSE06 gaps were within 0.1 eV of VASP's. Its effect on the slabs is untested.", "warnings": ["Nothing tests how far the two crystals would react in time, or whether this interface could be grown. Other faces, endings or oxygen contents can give very different values."], "substrate": {"formula": "Ba2PbO4", "space_group": "I4/mmm", "lattice_lengths_A": [4.31, 4.31, 13.245], "face": "(001)", "cells_in_the_ending": 1, "outer_planes_before_relaxing": "BaO, PbO₂ at 2.2 Å", "on_the_relaxed_bare_face": "each element's outermost atom lies at a depth of 0.0 Å for O, 0.3 Å for Ba and 2.1 Å for Pb", "hse06_gap_eV": 2.41, "r2scan_rvv10_gap_without_spin_orbit_coupling_eV": 1.74, "spin_orbit_coupling_included": true, "bare_ionisation_energy_eV": 4.85, "bare_electron_affinity_eV": 2.44}, "film": {"formula": "SrO2", "space_group": "I4/mmm", "lattice_lengths_A": [3.532, 3.532, 6.64], "face": "(001)", "cells_in_the_ending": 1, "outer_planes_before_relaxing": "O, Sr at 0.7 Å, O at 1.5 Å", "on_the_relaxed_bare_face": "each element's outermost atom lies at a depth of 0.0 Å for O and 0.8 Å for Sr", "note": "The lattice lengths are the unstrained crystal's, and the bare levels the strained film's.", "hse06_gap_eV": 4.7, "r2scan_rvv10_gap_without_spin_orbit_coupling_eV": 3.46, "spin_orbit_coupling_included": true, "bare_ionisation_energy_eV": 5.88, "bare_electron_affinity_eV": 1.18}, "fit": "8 cells of SrO₂(001) on 5 of Ba₂PbO₄(001), with [1-10] along [2-10], in 92.9 Å² and 249 atoms; the film is strained by −3.5% and −3.5% in the plane and +2.3% along its normal", "values": {"valence_offset_eV": -0.48, "conduction_offset_eV": 1.81, "work_of_separation_J_per_m2": 0.58, "shortest_distance_across_A": 2.49, "interface_dipole_eV": 0.55, "alignment": "straddling (type I), with the lower conduction edge in Ba₂PbO₄ and the higher valence edge in Ba₂PbO₄"}, "standard_errors": {}, "definitions": {"valence_offset_eV": "The film's valence edge less the substrate's.", "conduction_offset_eV": "The film's conduction edge less the substrate's.", "work_of_separation_J_per_m2": "The energy to part the interface into two relaxed slabs, with the film still strained.", "shortest_distance_across_A": "The shortest distance between an atom of the substrate and one of the film.", "interface_dipole_eV": "How far joining raises the film's levels against the substrate's, from where a common vacuum level puts them."}, "search": ["the learned potential PET-MAD, with D3's dispersion, relaxed 32 placings, and has a work of separation of 0.61 J/m² for this one", "Ba₂PbO₄ ends, before relaxing and in one cell of its face, in BaO, PbO₂ at 2.2 Å", "SrO₂ ends, before relaxing and in one cell of its face, in O, Sr at 0.7 Å, O at 1.5 Å"], "other_endings": [], "bonding": "shortest distance across 2.49 Å (Sr–O, the film's atom first); contacts within 1.17 times their covalent radii and 0.7 Å of both atoms' shortest: Sr–O 2.2 per nm² at 2.49 Å, O–Ba 6.5 per nm² at 2.64–3.01 Å", "structure": {"cell_A": [[4.31, 8.621, 0.0], [-8.621, 4.31, 0.0], [0.0, 0.0, 51.84]], "symbols": "O Ba Pb O O Ba O O Ba Pb O O Ba O O Ba Pb O O Ba O O Ba Pb O O Ba O O Ba Pb O O Ba O O Ba Pb O O Ba O O Ba Pb O O Ba O O Ba Pb O O Ba O O Ba Pb O O Ba O O Ba Pb O O Ba O O Ba Pb O O Ba O O Ba Pb O O Ba O O Ba Pb O O Ba O O Ba Pb O O Ba O O Ba Pb O O Ba O O Sr O O Sr O O Sr O O Sr O O Sr O O Sr O O Sr O O Sr O O Sr O O Sr O O Sr O O Sr O O Sr O O Sr O O Sr O O Sr O O Sr O O Sr O O Sr O O Sr O O Sr O O Sr O O Sr O O Sr O O Sr O O Sr O O Sr O O Sr O O Sr O O Sr O O Sr O O Sr O O Sr O O Sr O O Sr O O Sr O O Sr O O Sr O O Sr O O Sr O O Sr O O Sr O O Sr O O Sr O O Sr O O Sr O O Sr O O Sr O", "substrate_atoms": 105, "positions_from_the_learned_potential_A": [[-4.32, 4.31, 6.67], [-2.16, 6.46, 6.89], [-0.0, 8.62, 8.8], [-2.16, 8.62, 8.79], [-0.01, 6.47, 8.79], [-2.16, 6.46, 10.72], [-0.0, 8.63, 10.96], [-2.16, 6.47, 13.25], [-0.0, 8.62, 13.5], [-2.16, 6.47, 15.42], [-0.0, 6.47, 15.42], [-2.16, 8.62, 15.42], [-4.31, 4.31, 17.33], [-2.16, 6.47, 17.58], [-4.35, 4.17, 19.89], [-2.15, 6.5, 20.09], [-4.28, 4.32, 22.08], [-2.15, 4.31, 21.94], [-4.31, 6.46, 21.8], [-2.11, 6.5, 23.86], [-0.03, 8.43, 24.13], [-4.32, 8.62, 6.67], [-2.16, 10.77, 6.89], [-4.31, 4.31, 8.8], [-6.47, 4.31, 8.79], [-0.01, 10.78, 8.79], [-2.16, 10.77, 10.72], [-4.31, 4.32, 10.96], [-2.16, 10.78, 13.25], [-4.31, 4.31, 13.5], [-2.16, 10.78, 15.42], [-0.0, 10.78, 15.42], [-6.47, 4.31, 15.42], [-4.31, 8.62, 17.33], [-2.16, 10.78, 17.58], [-4.29, 8.77, 19.9], [-2.15, 10.78, 20.12], [-4.33, 8.61, 22.08], [-2.17, 8.68, 22.1], [-4.35, 10.75, 22.36], [-2.13, 10.75, 24.01], [-4.14, 4.58, 24.23], [-0.01, 0.0, 6.67], [-6.47, 6.46, 6.89], [-4.31, 8.62, 8.8], [2.15, 4.31, 8.79], [-4.32, 6.47, 8.79], [-6.47, 6.46, 10.72], [-4.31, 8.63, 10.96], [-6.47, 6.47, 13.25], [-4.31, 8.62, 13.5], [-6.47, 6.47, 15.42], [-4.31, 6.47, 15.42], [2.16, 4.31, 15.42], [-8.62, 4.31, 17.33], [-6.47, 6.47, 17.58], [-4.23, 12.77, 19.91], [-6.46, 6.43, 20.1], [-4.31, 12.9, 22.05], [-6.43, 4.24, 22.14], [0.0, 2.14, 21.89], [-6.49, 6.42, 23.87], [-4.41, 8.32, 24.23], [-0.01, 4.31, 6.67], [2.15, 6.46, 6.89], [-0.0, 0.0, 8.8], [2.15, 8.62, 8.79], [-4.32, 10.78, 8.79], [2.15, 6.46, 10.72], [-0.0, 0.01, 10.96], [2.16, 6.47, 13.25], [4.31, 8.62, 13.5], [2.16, 6.47, 15.42], [-4.31, 10.78, 15.42], [2.16, 8.62, 15.42], [0.0, 4.31, 17.33], [2.16, 6.47, 17.58], [0.03, 4.31, 19.82], [2.21, 6.44, 20.11], [0.01, 4.31, 21.94], [-6.46, 8.61, 21.99], [0.02, 6.48, 21.88], [1.95, 6.45, 23.99], [0.01, 0.22, 24.13], [-0.01, 8.62, 6.67], [-2.16, 2.15, 6.89], [-0.0, 4.31, 8.8], [-2.16, 4.31, 8.79], [-0.01, 2.16, 8.79], [-2.16, 2.15, 10.72], [-0.0, 4.32, 10.96], [-2.16, 2.16, 13.25], [-0.0, 4.31, 13.5], [-2.16, 2.16, 15.42], [-0.0, 2.16, 15.42], [-2.16, 4.31, 15.42], [0.0, 8.62, 17.33], [-2.16, 2.16, 17.58], [-0.05, 8.79, 19.89], [-2.2, 2.17, 20.11], [0.01, 8.65, 22.04], [2.16, 8.61, 21.98], [-4.24, 2.18, 22.33], [-1.95, 2.19, 23.99], [-0.01, 4.33, 24.05], [-3.72, 4.81, 45.17], [-5.87, 5.89, 44.37], [-3.72, 4.81, 43.66], [-5.88, 5.9, 41.75], [0.59, 2.66, 40.99], [-5.87, 5.9, 40.25], [0.59, 2.66, 38.36], [-5.87, 5.9, 37.61], [0.59, 2.66, 36.85], [-5.87, 5.9, 34.96], [0.59, 2.66, 34.21], [-5.87, 5.9, 33.46], [0.59, 2.66, 31.57], [-5.85, 5.91, 30.78], [0.58, 2.68, 30.07], [-5.77, 5.99, 27.91], [0.57, 2.71, 27.51], [-6.06, 5.92, 26.44], [-1.56, 9.12, 45.17], [-3.72, 10.2, 44.37], [-1.56, 9.12, 43.66], [-3.72, 10.21, 41.75], [2.74, 6.98, 40.99], [-3.72, 10.21, 40.25], [2.75, 6.97, 38.36], [-3.72, 10.21, 37.61], [2.75, 6.97, 36.85], [-3.72, 10.21, 34.96], [2.75, 6.98, 34.21], [-3.72, 10.21, 33.46], [2.75, 6.97, 31.57], [-3.72, 10.19, 30.84], [2.76, 6.98, 30.08], [-3.67, 10.15, 28.04], [2.8, 6.99, 27.64], [-3.64, 10.35, 26.54], [-2.64, 1.58, 45.17], [-4.8, 2.66, 44.37], [-2.64, 1.58, 43.66], [-4.8, 2.67, 41.75], [-6.95, 3.74, 40.99], [-4.8, 2.66, 40.25], [-6.95, 3.74, 38.36], [-4.8, 2.66, 37.61], [-6.95, 3.74, 36.85], [-4.8, 2.66, 34.96], [-6.95, 3.74, 34.21], [-4.8, 2.66, 33.46], [-6.95, 3.74, 31.57], [-4.8, 2.68, 30.84], [-6.96, 3.74, 30.07], [-4.84, 2.71, 28.04], [-6.98, 3.81, 27.53], [-4.87, 2.52, 26.54], [0.59, 2.66, 45.17], [-1.56, 3.73, 44.37], [0.59, 2.66, 43.66], [-1.57, 3.74, 41.75], [-3.72, 4.82, 40.99], [-1.56, 3.74, 40.25], [-3.72, 4.82, 38.36], [-1.56, 3.74, 37.61], [-3.72, 4.82, 36.85], [-1.56, 3.74, 34.96], [-3.72, 4.82, 34.21], [-1.56, 3.74, 33.46], [-3.72, 4.82, 31.57], [-1.58, 3.75, 30.83], [-3.72, 4.8, 30.06], [-1.71, 3.76, 28.05], [-3.81, 4.75, 26.73], [-1.56, 3.63, 26.55], [-0.49, 5.89, 45.17], [-2.64, 6.97, 44.37], [-0.49, 5.89, 43.66], [-2.64, 6.98, 41.75], [-4.8, 8.05, 40.99], [-2.64, 6.97, 40.25], [-4.8, 8.05, 38.36], [-2.64, 6.98, 37.61], [-4.8, 8.05, 36.85], [-2.64, 6.97, 34.96], [-4.8, 8.05, 34.21], [-2.64, 6.97, 33.46], [-4.8, 8.05, 31.57], [-2.67, 6.96, 30.77], [-4.8, 8.07, 30.06], [-2.75, 6.88, 27.9], [-4.72, 8.12, 26.73], [-2.47, 6.94, 26.43], [2.75, 6.97, 45.17], [0.59, 8.04, 44.37], [2.75, 6.97, 43.66], [0.59, 8.06, 41.75], [-1.57, 9.13, 40.99], [0.59, 8.05, 40.25], [-1.56, 9.13, 38.36], [0.59, 8.05, 37.61], [-1.56, 9.13, 36.85], [0.59, 8.05, 34.96], [-1.56, 9.13, 34.21], [0.59, 8.05, 33.46], [-1.56, 9.13, 31.57], [0.58, 8.04, 30.87], [-1.56, 9.13, 30.07], [0.59, 7.96, 28.27], [-1.53, 9.05, 27.51], [0.66, 7.99, 26.75], [-6.95, 3.73, 45.17], [-0.49, 0.5, 44.37], [-6.95, 3.73, 43.66], [-0.49, 0.51, 41.75], [-2.64, 1.59, 40.99], [-0.49, 0.51, 40.25], [-2.64, 1.59, 38.36], [-0.49, 0.51, 37.61], [-2.64, 1.59, 36.85], [-0.49, 0.51, 34.96], [-2.64, 1.59, 34.21], [-0.49, 0.51, 33.46], [-2.64, 1.59, 31.57], [-0.48, 0.52, 30.87], [-2.66, 1.59, 30.08], [-0.49, 0.58, 28.29], [-2.69, 1.55, 27.64], [-0.54, 0.55, 26.77], [-4.8, 8.04, 45.17], [1.67, 4.81, 44.37], [-4.8, 8.04, 43.66], [1.67, 4.82, 41.75], [-0.49, 5.9, 40.99], [1.67, 4.82, 40.25], [-0.49, 5.9, 38.36], [1.67, 4.82, 37.61], [-0.49, 5.9, 36.85], [1.67, 4.82, 34.96], [-0.49, 5.9, 34.21], [1.67, 4.82, 33.46], [-0.49, 5.9, 31.57], [1.68, 4.81, 30.84], [-0.48, 5.89, 30.07], [1.81, 4.79, 28.04], [-0.48, 5.83, 27.49], [1.66, 4.92, 26.54]], "relaxed_positions_A": [[-4.32, 4.31, 6.67], [-2.16, 6.46, 6.89], [-0.0, 8.62, 8.8], [-2.16, 8.62, 8.79], [-0.01, 6.47, 8.79], [-2.16, 6.46, 10.72], [-0.0, 8.63, 10.96], [-2.16, 6.47, 13.25], [0.0, 8.62, 13.5], [-2.16, 6.47, 15.42], [0.0, 6.47, 15.42], [-2.16, 8.62, 15.42], [-4.31, 4.31, 17.33], [-2.16, 6.47, 17.58], [-4.35, 4.17, 19.9], [-2.15, 6.51, 20.1], [-4.28, 4.32, 22.08], [-2.15, 4.32, 21.94], [-4.31, 6.46, 21.84], [-2.12, 6.5, 23.85], [-0.04, 8.42, 24.14], [-4.32, 8.62, 6.67], [-2.16, 10.77, 6.89], [-4.31, 4.31, 8.8], [-6.47, 4.31, 8.79], [-0.01, 10.78, 8.79], [-2.16, 10.77, 10.72], [-4.31, 4.32, 10.96], [-2.16, 10.78, 13.25], [-4.31, 4.31, 13.5], [-2.16, 10.78, 15.42], [0.0, 10.78, 15.42], [-6.47, 4.31, 15.42], [-4.31, 8.62, 17.33], [-2.16, 10.78, 17.58], [-4.29, 8.76, 19.9], [-2.15, 10.78, 20.13], [-4.33, 8.62, 22.09], [-2.18, 8.69, 22.11], [-4.36, 10.75, 22.35], [-2.14, 10.76, 24.01], [-4.14, 4.57, 24.24], [-0.01, 0.0, 6.67], [-6.47, 6.46, 6.89], [-4.31, 8.62, 8.8], [2.15, 4.31, 8.79], [-4.32, 6.47, 8.79], [-6.47, 6.46, 10.72], [-4.31, 8.63, 10.96], [-6.47, 6.47, 13.25], [-4.31, 8.62, 13.5], [-6.47, 6.47, 15.42], [-4.31, 6.47, 15.42], [2.16, 4.31, 15.42], [-8.62, 4.31, 17.33], [-6.47, 6.47, 17.58], [-4.23, 12.77, 19.92], [-6.47, 6.43, 20.11], [-4.31, 12.9, 22.06], [-6.43, 4.24, 22.15], [-0.0, 2.15, 21.9], [-6.49, 6.43, 23.86], [-4.42, 8.32, 24.25], [-0.01, 4.31, 6.67], [2.15, 6.46, 6.89], [-0.0, 0.0, 8.8], [2.15, 8.62, 8.79], [-4.32, 10.78, 8.79], [2.15, 6.46, 10.72], [-0.0, 0.01, 10.96], [2.16, 6.47, 13.25], [4.31, 8.62, 13.5], [2.16, 6.47, 15.42], [-4.31, 10.78, 15.42], [2.16, 8.62, 15.42], [0.0, 4.31, 17.33], [2.16, 6.47, 17.58], [0.03, 4.31, 19.82], [2.22, 6.44, 20.12], [0.01, 4.31, 21.95], [-6.46, 8.62, 22.0], [0.01, 6.48, 21.89], [1.95, 6.44, 23.97], [0.02, 0.24, 24.15], [-0.01, 8.62, 6.67], [-2.16, 2.15, 6.89], [-0.0, 4.31, 8.8], [-2.16, 4.31, 8.79], [-0.01, 2.16, 8.79], [-2.16, 2.15, 10.72], [-0.0, 4.32, 10.96], [-2.16, 2.16, 13.25], [0.0, 4.31, 13.5], [-2.16, 2.16, 15.42], [0.0, 2.16, 15.42], [-2.16, 4.31, 15.42], [0.0, 8.62, 17.33], [-2.16, 2.16, 17.58], [-0.06, 8.79, 19.91], [-2.21, 2.17, 20.12], [0.01, 8.65, 22.05], [2.16, 8.61, 22.0], [-4.25, 2.18, 22.32], [-1.95, 2.2, 23.97], [-0.02, 4.33, 24.06], [-3.72, 4.81, 45.14], [-5.88, 5.88, 44.35], [-3.72, 4.81, 43.63], [-5.88, 5.89, 41.72], [0.59, 2.66, 40.97], [-5.88, 5.89, 40.22], [0.59, 2.66, 38.33], [-5.88, 5.89, 37.58], [0.59, 2.66, 36.83], [-5.88, 5.89, 34.94], [0.59, 2.66, 34.18], [-5.88, 5.89, 33.43], [0.59, 2.66, 31.54], [-5.85, 5.91, 30.73], [0.58, 2.68, 30.05], [-5.78, 5.98, 27.91], [0.57, 2.71, 27.5], [-6.06, 5.93, 26.43], [-1.57, 9.12, 45.14], [-3.72, 10.2, 44.35], [-1.57, 9.12, 43.63], [-3.73, 10.21, 41.72], [2.74, 6.97, 40.97], [-3.72, 10.2, 40.22], [2.74, 6.97, 38.33], [-3.72, 10.2, 37.58], [2.74, 6.97, 36.83], [-3.72, 10.2, 34.94], [2.74, 6.97, 34.18], [-3.72, 10.2, 33.43], [2.74, 6.97, 31.54], [-3.72, 10.18, 30.8], [2.76, 6.97, 30.06], [-3.67, 10.16, 28.04], [2.8, 6.99, 27.62], [-3.64, 10.35, 26.54], [-2.64, 1.57, 45.14], [-4.8, 2.65, 44.35], [-2.64, 1.57, 43.63], [-4.8, 2.66, 41.72], [-6.96, 3.74, 40.97], [-4.8, 2.66, 40.22], [-6.96, 3.74, 38.33], [-4.8, 2.66, 37.58], [-6.96, 3.74, 36.83], [-4.8, 2.66, 34.94], [-6.96, 3.74, 34.18], [-4.8, 2.66, 33.43], [-6.96, 3.74, 31.54], [-4.8, 2.68, 30.8], [-6.96, 3.74, 30.05], [-4.85, 2.7, 28.04], [-6.98, 3.81, 27.51], [-4.88, 2.52, 26.54], [0.59, 2.65, 45.14], [-1.57, 3.73, 44.35], [0.59, 2.65, 43.63], [-1.57, 3.74, 41.72], [-3.72, 4.82, 40.97], [-1.57, 3.74, 40.22], [-3.72, 4.81, 38.33], [-1.57, 3.74, 37.58], [-3.72, 4.81, 36.83], [-1.57, 3.74, 34.94], [-3.72, 4.81, 34.18], [-1.57, 3.74, 33.43], [-3.72, 4.81, 31.54], [-1.59, 3.75, 30.79], [-3.73, 4.8, 30.04], [-1.71, 3.76, 28.05], [-3.82, 4.75, 26.71], [-1.56, 3.63, 26.56], [-0.49, 5.88, 45.14], [-2.64, 6.96, 44.35], [-0.49, 5.88, 43.63], [-2.65, 6.97, 41.72], [-4.8, 8.05, 40.97], [-2.65, 6.97, 40.22], [-4.8, 8.05, 38.33], [-2.64, 6.97, 37.58], [-4.8, 8.05, 36.83], [-2.65, 6.97, 34.94], [-4.8, 8.05, 34.18], [-2.65, 6.97, 33.43], [-4.8, 8.05, 31.54], [-2.67, 6.95, 30.73], [-4.8, 8.07, 30.04], [-2.75, 6.88, 27.9], [-4.72, 8.12, 26.71], [-2.47, 6.93, 26.43], [2.74, 6.96, 45.14], [0.59, 8.04, 44.35], [2.74, 6.96, 43.63], [0.58, 8.05, 41.72], [-1.57, 9.13, 40.97], [0.59, 8.05, 40.22], [-1.57, 9.12, 38.33], [0.59, 8.05, 37.58], [-1.57, 9.12, 36.83], [0.59, 8.05, 34.94], [-1.57, 9.13, 34.18], [0.59, 8.05, 33.43], [-1.57, 9.12, 31.54], [0.58, 8.04, 30.83], [-1.56, 9.13, 30.05], [0.59, 7.96, 28.26], [-1.53, 9.05, 27.48], [0.64, 8.0, 26.75], [-6.96, 3.73, 45.14], [-0.49, 0.5, 44.35], [-6.95, 3.73, 43.63], [-0.49, 0.51, 41.72], [-2.65, 1.58, 40.97], [-0.49, 0.5, 40.22], [-2.65, 1.58, 38.33], [-0.49, 0.5, 37.58], [-2.65, 1.58, 36.83], [-0.49, 0.5, 34.94], [-2.64, 1.58, 34.18], [-0.49, 0.5, 33.43], [-2.65, 1.58, 31.54], [-0.48, 0.51, 30.83], [-2.66, 1.58, 30.06], [-0.5, 0.58, 28.28], [-2.7, 1.55, 27.62], [-0.54, 0.55, 26.77], [-4.8, 8.04, 45.14], [1.67, 4.81, 44.35], [-4.8, 8.04, 43.63], [1.66, 4.82, 41.72], [-0.49, 5.89, 40.97], [1.67, 4.81, 40.22], [-0.49, 5.89, 38.33], [1.67, 4.81, 37.58], [-0.49, 5.89, 36.83], [1.67, 4.81, 34.94], [-0.49, 5.89, 34.18], [1.67, 4.81, 33.43], [-0.49, 5.89, 31.54], [1.68, 4.81, 30.79], [-0.48, 5.88, 30.04], [1.8, 4.79, 28.05], [-0.49, 5.83, 27.47], [1.65, 4.91, 26.55]], "largest_force_eV_per_A": 0.025}, "notes_on_the_results": {"warnings": ["In the slab of SrO₂, the elements' potentials have shifted from the bulk's by amounts that differ by 0.48 eV, and their mean places its edges."]}, "run_times": ["structure search with the learned potential PET-MAD and D3 (249 atoms): 803 s on 16 vCPUs (AMD EPYC).", "r²SCAN+rVV10 potentials and edges of a bulk crystal in our DFT code, 2 runs (3 to 7 atoms): 7 to 9 s each on 16 vCPUs (Intel Xeon).", "HSE06 band edges of a bulk crystal in our DFT code, 2 runs (3 to 7 atoms): 8 to 12 s each on 16 vCPUs (Intel Xeon).", "r²SCAN+rVV10 relaxation of a slab in our DFT code, 3 runs (105 to 249 atoms): 166 to 1,970 s each on 16 vCPUs (Intel Xeon).", "r²SCAN+rVV10 single point of a slab in our DFT code, 3 runs (105 to 249 atoms): 29 to 179 s each on 16 vCPUs (AMD EPYC, Intel Xeon)."]}